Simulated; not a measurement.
{"material": "P4₂/mnm RuO₂(100) on F-43m CdSe(110)", "family": "metals on semiconductors and insulators", "design": {"substrate": "CdSe F-43m", "film": "RuO2", "fit": 1}, "method": "One abrupt interface between two stoichiometric slabs in vacuum, at 0 K, with the film strained to the substrate. Indices are on the axes of each space group's standard setting. Each crystal was relaxed beforehand in r²SCAN+rVV10 in VASP. The learned potential PET-MAD ranked its faces and endings, and with D3 chose the arrangement, and but for magnetic metals and some other magnets set the film's thinning and inner displacements and each slab's far face, which DFT holds as they are. r²SCAN+rVV10 in our DFT code (PAW, 480 eV, dipole correction) relaxed up to 6 Å on each side of the interface, and the same atoms of each slab alone, for up to three pairs of endings. The values are those of the pair with the highest work of separation less the cost of its two cuts, which is the potential's less what the bare slabs gain in DFT. Band edges are those of the unstrained bulk crystals in HSE06, plus any spin–orbit shift from r²SCAN in VASP, lined up by the atoms' potentials in each slab's middle, and followed to the interface along any field there.", "check_against_measurements": {"summary": "The barriers were compared with published measurements on 249 pairs, whatever face was measured and with a pair's two barriers related by its measured gap, and were 0.45 eV off for electrons and 0.53 for holes (root mean square), with the largest misses on wide gaps. Their differences between two substrates under one metal beat predicting none, though for electrons only narrowly without the gaps of over 5 eV, but those between two metals on one substrate didn't: they were 0.44 eV off against 0.38, though 70% of those measured at 0.2 eV or more had the right sign. The works were compared with those of 62 pairs, mostly from liquid drops on ceramics or glass and then raised by 28% (the median by which the solid metals' calculated surface energies exceed their liquids' measured surface tensions), and were 0.76 J/m² too high on average, most of all on nitrides, SiC and diamond, and their differences were worse than predicting none (1.04 against 0.54 J/m²). The dipole is unchecked. Where two metals' barriers were calculated to differ by 0.65 eV or more, the measured difference was typically a third of that, so a ranking of metals is the calculation's, and may not hold in real contacts. The 25 electron barriers that were calculated at 0.6 eV or less, with 1.5 eV or more for holes, were 0.5 eV too low on average. About a fifth of the library was added after this comparison: most of its magnets, ordered alloys and semimetals, every crystal of over 24 atoms, and those with Pr, Nd or a noble gas. Eleven electron barriers with those metals, seven of them Cr's, were then 0.77 eV off, or 0.43 without Cr on BN, which was 2.2 eV too low. Three more were stopped unfinished.", "properties": {"electron barrier": {"bar": "missed, with an error in a change of substrate of 0.63 eV, against a bar of 0.40 and 1.31 for predicting no change", "least_change_taken_as_resolved": "0.65 eV"}, "hole barrier": {"bar": "missed, with an error in a change of substrate of 0.80 eV, against a bar of 0.40 and 1.71 for predicting no change", "least_change_taken_as_resolved": "0.8 eV"}}, "failed": {"a barrier's change between two metals on one substrate": "an error of 0.44 eV, against a bar of 0.40 and 0.38 for predicting no change", "work of separation": "an error in a change of 1.04 J/m², against a bar of 0.45 and 0.54 for predicting no change"}}, "known_limit": "Against measurements of liquid metals on crystals with a gap, this method's works of separation did worse than predicting no change. They are those of ideal, clean faces, and can be many times the measured ones, above all on diamond, SiC and nitrides. Our DFT code often warns that a k-mesh, which is shifted off Γ, lacks the crystal's symmetry. For 107 bulk crystals with that warning, the HSE06 gaps were within 0.1 eV of VASP's. Its effect on the slabs is untested.", "warnings": ["Nothing tests how far the two crystals would react in time, or whether this interface could be grown. Other faces, endings or oxygen contents can give very different values."], "substrate": {"formula": "CdSe", "space_group": "F-43m", "lattice_lengths_A": [6.111, 6.111, 6.111], "face": "(110)", "cells_in_the_ending": 1, "outer_planes_before_relaxing": "CdSe, CdSe at 2.2 Å", "on_the_relaxed_bare_face": "each element's outermost atom lies at a depth of 0.0 Å for Se and 0.7 Å for Cd", "hse06_gap_eV": 1.39, "r2scan_rvv10_gap_without_spin_orbit_coupling_eV": 1.01, "spin_orbit_coupling_included": true, "bare_ionisation_energy_eV": 6.18, "bare_electron_affinity_eV": 4.79}, "film": {"formula": "RuO2", "space_group": "P4_2/mnm", "lattice_lengths_A": [4.469, 4.469, 3.11], "face": "(100)", "cells_in_the_ending": 1, "outer_planes_before_relaxing": "O, Ru at 0.9 Å, O at 1.7 Å, O at 2.2 Å", "on_the_relaxed_bare_face": "each element's outermost atom lies at a depth of 0.0 Å for O and 1.0 Å for Ru", "note": "The lattice lengths are the unstrained crystal's, and the bare levels the strained film's.", "bare_work_function_eV": 5.81}, "fit": "2 cells of RuO₂(100) on 1 of CdSe(110), with [010] along [1-10], in 26.4 Å² and 58 atoms; the film is strained by −1.8% and −3.3% in the plane and +3.4% along its normal", "values": {"electron_barrier_eV": 0.42, "hole_barrier_eV": 0.97, "work_of_separation_J_per_m2": 0.8, "shortest_distance_across_A": 2.22, "interface_dipole_eV": 0.59}, "standard_errors": {}, "definitions": {"electron_barrier_eV": "The substrate's conduction edge less the Fermi level.", "hole_barrier_eV": "The Fermi level less the substrate's valence edge.", "work_of_separation_J_per_m2": "The energy to part the interface into two relaxed slabs, with the film still strained.", "shortest_distance_across_A": "The shortest distance between an atom of the substrate and one of the film.", "interface_dipole_eV": "How far joining raises the film's levels against the substrate's, from where a common vacuum level puts them."}, "search": ["the learned potential PET-MAD, with D3's dispersion, relaxed 32 placings, and has a work of separation of 0.76 J/m² for this one", "CdSe ends, before relaxing and in one cell of its face, in CdSe, CdSe at 2.2 Å", "RuO₂ ends, before relaxing and in one cell of its face, in O, Ru at 0.9 Å, O at 1.7 Å, O at 2.2 Å"], "other_endings": [], "bonding": "shortest distance across 2.22 Å (O–Cd, the film's atom first); contacts within 1.17 times their covalent radii and 0.7 Å of both atoms' shortest: O–Cd 3.8 per nm² at 2.22 Å, Ru–Se 3.8 per nm² at 2.70 Å", "structure": {"cell_A": [[4.321, 0.0, 0.0], [0.0, 6.111, 0.0], [0.0, 0.0, 50.4]], "symbols": "Cd Se Cd Se Cd Se Cd Se Cd Se Cd Se Cd Se Cd Se Cd Se Cd Se Cd Se O Ru O O Ru O O Ru O O Ru O O Ru O O Ru O O Ru O O Ru O O Ru O O Ru O O Ru O O Ru O", "substrate_atoms": 22, "positions_from_the_learned_potential_A": [[0.0, 0.48, 7.5], [2.17, 1.69, 6.77], [2.17, 3.07, 9.0], [0.0, 4.6, 9.17], [0.01, 0.04, 11.32], [2.16, 1.57, 11.23], [2.16, 3.06, 13.43], [0.0, 4.58, 13.43], [0.0, 0.0, 15.59], [2.16, 1.53, 15.59], [2.16, 3.06, 17.75], [0.0, 4.58, 17.75], [0.0, 0.0, 19.91], [2.16, 1.53, 19.91], [2.16, 3.06, 22.07], [0.0, 4.58, 22.07], [0.01, 0.07, 24.16], [2.17, 1.58, 24.28], [2.11, 3.08, 26.51], [4.29, 4.56, 26.26], [0.12, 0.22, 28.09], [2.3, 1.59, 28.63], [2.68, 4.6, 43.63], [3.29, 0.02, 42.7], [4.27, 4.61, 41.86], [2.09, 0.02, 41.25], [1.2, 4.61, 40.38], [0.32, 0.02, 39.5], [2.48, 4.61, 38.94], [3.35, 0.02, 38.06], [4.19, 4.62, 37.16], [2.03, 0.03, 36.65], [1.18, 4.61, 35.75], [0.3, 0.03, 34.9], [2.46, 4.61, 34.29], [3.36, 0.05, 33.43], [4.26, 4.61, 32.65], [2.12, 0.04, 31.93], [1.1, 4.61, 31.22], [0.32, 6.06, 30.28], [2.68, 1.55, 43.63], [3.29, 3.08, 42.7], [4.27, 1.55, 41.86], [2.09, 3.08, 41.25], [1.2, 1.55, 40.38], [0.32, 3.08, 39.5], [2.48, 1.55, 38.94], [3.35, 3.08, 38.06], [4.19, 1.56, 37.16], [2.03, 3.08, 36.65], [1.17, 1.56, 35.76], [0.3, 3.08, 34.9], [2.46, 1.56, 34.3], [3.36, 3.06, 33.43], [4.29, 1.55, 32.58], [2.12, 3.09, 31.94], [1.16, 1.57, 31.04], [0.38, 3.15, 30.31]], "relaxed_positions_A": [[0.0, 0.48, 7.5], [2.17, 1.69, 6.77], [2.17, 3.07, 9.0], [0.0, 4.6, 9.17], [0.01, 0.04, 11.32], [2.16, 1.57, 11.23], [2.16, 3.06, 13.43], [0.0, 4.58, 13.43], [0.0, 0.0, 15.59], [2.16, 1.53, 15.59], [2.16, 3.06, 17.75], [0.0, 4.58, 17.75], [0.0, 0.0, 19.91], [2.16, 1.53, 19.91], [2.16, 3.06, 22.07], [0.0, 4.58, 22.07], [0.01, 0.08, 24.15], [2.17, 1.58, 24.28], [2.13, 3.09, 26.52], [4.3, 4.55, 26.24], [0.15, 0.21, 28.08], [2.33, 1.59, 28.64], [2.68, 4.6, 43.65], [3.28, 0.02, 42.72], [4.26, 4.61, 41.87], [2.08, 0.02, 41.26], [1.19, 4.61, 40.4], [0.31, 0.02, 39.52], [2.47, 4.6, 38.95], [3.34, 0.02, 38.08], [4.18, 4.61, 37.18], [2.02, 0.03, 36.67], [1.16, 4.61, 35.77], [0.27, 0.03, 34.92], [2.44, 4.61, 34.31], [3.35, 0.05, 33.45], [4.25, 4.61, 32.69], [2.13, 0.04, 31.92], [1.08, 4.6, 31.25], [0.37, 6.07, 30.27], [2.68, 1.55, 43.65], [3.28, 3.07, 42.72], [4.26, 1.55, 41.87], [2.08, 3.08, 41.26], [1.19, 1.55, 40.4], [0.31, 3.08, 39.52], [2.47, 1.55, 38.95], [3.34, 3.08, 38.08], [4.18, 1.56, 37.18], [2.02, 3.08, 36.67], [1.15, 1.56, 35.78], [0.27, 3.08, 34.92], [2.42, 1.55, 34.32], [3.34, 3.06, 33.46], [4.27, 1.56, 32.59], [2.12, 3.08, 31.94], [1.16, 1.57, 31.07], [0.42, 3.16, 30.26]], "largest_force_eV_per_A": 0.052}, "run_times": ["structure search with the learned potential PET-MAD and D3 (58 atoms): 123 s on 16 vCPUs (AMD EPYC).", "r²SCAN+rVV10 potentials and edges of a bulk crystal in our DFT code (2 atoms): 6 s on 16 vCPUs (Intel Xeon).", "HSE06 band edges of a bulk crystal in our DFT code (2 atoms): 11 s on 16 vCPUs (Intel Xeon).", "r²SCAN+rVV10 relaxation of a slab in our DFT code, 3 runs (22 to 58 atoms): 64 to 232 s each on 16 vCPUs (Intel Xeon).", "r²SCAN+rVV10 single point of a slab in our DFT code, 3 runs (22 to 58 atoms): 66 to 229 s each on 16 vCPUs (Intel Xeon)."]}